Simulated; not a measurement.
{"formula": "MgSb2Se4", "space_group": "C2/m", "property": "Seebeck coefficient against doping and temperature", "of": {"carriers": "electrons"}, "method": {"name": "Boltzmann equation at a constant relaxation time, on r²SCAN's bands with spin–orbit coupling and without rVV10", "program": "The DFT code and BoltzTraP2 26.3.1", "known_error": "In our tests on 18 doped crystals with gaps under 1 eV in r²SCAN, it missed 76 measured coefficients by 24 μV/K in the median, and nine in ten by under 100."}, "notes": ["BoltzTraP2 interpolated the bands from 346 k-points that symmetry leaves distinct, and misses further points near the edges by about 1 meV.", "Each mass is that of one parabolic band with as many electrons and the same conductivity or Seebeck coefficient. Those are of the electrons alone, and count the undoped crystal's own among them.", "The values without an axis are for grains of all orientations side by side. In so low a symmetry the axes are the conductivity's principal ones, which are found anew at each doping and temperature.", "While one sign of carrier conducts, the coefficient depends on how the relaxation time changes with energy, and not on its length. The second set of values has scattering in proportion to the density of states, which in doped crystals missed measurements by more, nearly always falling short, and sometimes had the wrong sign.", "Doping only moves the Fermi level in the static crystal's bands, which is crude at 10²¹ per cm³. Phonon drag and polarons are left out, and whether the crystal can be so doped or so heated isn't calculated.", "The remaining notes are on the crystal's structure and ground state.", "Without spin–orbit coupling, a narrow gap in r²SCAN+rVV10 of a compound of Sb, Te, Hg or Tl can be too wide as well as too narrow."], "caution": "Some of these results are doubtful; see the notes after them.", "values": {"net_doping_per_cm3": [1e+18, 1e+19, 1e+20, 1e+21], "seebeck_coefficient_microvolt_per_K": {"300 K": [-351, -168, -56, null], "600 K": [-454, -262, -117, null], "900 K": [-505, -333, -169, -62]}, "seebeck_coefficient_with_scattering_by_density_of_states_microvolt_per_K": {"300 K": [-296, -120, -14, null], "600 K": [-385, -194, -40, null], "900 K": [-433, -246, -75, 5]}, "seebeck_coefficient_by_axis_microvolt_per_K": {"best conducting": {"300 K": [-353, -170, -60, null], "600 K": [-459, -268, -125, null], "900 K": [-526, -342, -178, -58]}, "second": {"300 K": [-350, -167, -52, null], "600 K": [-448, -256, -105, null], "900 K": [-483, -318, -150, -54]}, "third": {"300 K": [-344, -160, -43, null], "600 K": [-438, -246, -103, null], "900 K": [-441, -320, -166, -112]}}, "conductivity_over_relaxation_time_1e18_per_ohm_m_s": {"300 K": [0.1, 0.97, 8.1, null], "600 K": [0.09, 0.89, 7.6, null], "900 K": [0.084, 0.79, 7.0, 42]}, "conductivity_over_relaxation_time_by_axis_1e18_per_ohm_m_s": {"best conducting": {"300 K": [0.17, 1.7, 15, null], "600 K": [0.16, 1.6, 14, null], "900 K": [0.15, 1.5, 13, 89]}, "second": {"300 K": [0.094, 0.92, 7.3, null], "600 K": [0.084, 0.82, 6.7, null], "900 K": [0.075, 0.7, 5.8, 26]}, "third": {"300 K": [0.032, 0.31, 2.1, null], "600 K": [0.027, 0.26, 1.9, null], "900 K": [0.024, 0.21, 1.8, 13]}}, "undoped_seebeck_coefficient_microvolt_per_K": {"600 K": -335, "900 K": -236}, "undoped_seebeck_coefficient_with_scattering_by_density_of_states_microvolt_per_K": {"600 K": -677, "900 K": -454}, "undoped_seebeck_coefficient_by_axis_microvolt_per_K": {"best conducting": {"600 K": -721, "900 K": -485}, "second": {"600 K": -98, "900 K": -61}, "third": {"600 K": 188, "900 K": 146}}, "undoped_conductivity_over_relaxation_time_1e18_per_ohm_m_s": {"600 K": 0.0006, "900 K": 0.021}, "undoped_conductivity_over_relaxation_time_by_axis_1e18_per_ohm_m_s": {"best conducting": {"600 K": 0.00083, "900 K": 0.031}, "second": {"600 K": 0.00065, "900 K": 0.022}, "third": {"600 K": 0.00031, "900 K": 0.01}}, "undoped_carriers_of_each_sign_per_cm3": {"600 K": 4600000000000000.0, "900 K": 1.8e+17}, "fermi_level_above_the_conduction_band_bottom_eV": {"300 K": [-0.04, 0.04, 0.2, null], "600 K": [-0.14, -0.01, 0.18, null], "900 K": [-0.27, -0.08, 0.14, 0.5]}, "conductivity_mass_in_electron_masses": {"300 K": [0.28, 0.29, 0.35, null], "600 K": [0.31, 0.32, 0.37, null], "900 K": [0.35, 0.36, 0.4, 0.66]}, "seebeck_mass_in_electron_masses": {"300 K": [0.33, 0.34, 0.41, null], "600 K": [0.37, 0.37, 0.47, null], "900 K": [0.43, 0.44, 0.52, 0.71]}, "highest_power_factor_over_relaxation_time_1e10_W_per_m_K2_s": {"300 K": 4.4, "600 K": 13, "900 K": 24}, "doping_at_that_power_factor_per_cm3": {"300 K": 3e+20, "600 K": 3e+20, "900 K": 3e+20}, "seebeck_coefficient_at_that_power_factor_microvolt_per_K": {"300 K": -46, "600 K": -82, "900 K": -112}, "with_a_coefficient_of_at_least_100_microvolt_per_K": {"highest_power_factor_over_relaxation_time_1e10_W_per_m_K2_s": {"300 K": 2.9, "600 K": 12}, "doping_at_that_power_factor_per_cm3": {"300 K": 2e+19, "600 K": 2e+20}, "seebeck_coefficient_at_that_power_factor_microvolt_per_K": {"300 K": -128, "600 K": -100}}, "gap_of_these_bands_eV": 0.92}, "structure": {"cell": {"a": 13.222, "b": 3.961, "c": 7.781, "beta": 103.13}, "sites": [["Mg", "2a", 0, 0, 0], ["Sb", "4i", 0.2646, 0, 0.7604], ["Se", "4i", 0.1194, 0, 0.3365], ["Se", "4i", 0.3784, 0, 0.0831]], "relaxed_in": "r²SCAN+rVV10", "starting_structure": "a guess, made by putting other elements into another crystal's structure, and relaxing or resizing it with learned potentials"}, "ground_state": {"method": "r²SCAN+rVV10", "program": "dft", "energy_above_hull_meV_per_atom": 9, "magnetic_order": "none"}, "notes_on_the_results": {"notes": ["The undoped crystal's own electrons and holes change the coefficient by 10 μV/K or more up to 10¹⁸ per cm³ at 900 K, and the second set's often at heavier doping and lower temperature too. Those values hang on the gap, and on giving electrons and holes the same relaxation time. r²SCAN usually makes a gap too narrow. HSE06 gives these bands a gap of 1.21 eV.", "The bands have a gap of 0.92 eV, against a gap of 0.97 eV without spin–orbit coupling.", "Within 0.3 eV of their bottom, the conduction bands have minima at the zone-boundary point k = (1, 0, 0) (one valley) and at a point near k = (0.33, 0, −0.35) (2 valleys, 0.28 eV higher). Here k is in the reciprocal axes of the conventional cell. Valleys with a barrier of under 15 meV between them count as one.", "The undoped values hang on the gap, and the coefficient above all on the assumption that electrons and holes have the same relaxation time. At 600 K they hold only for a perfect crystal, since a real one's defects can outnumber so few carriers. At 300 K the gap is too wide for the sums to give them.", "A null Seebeck coefficient at one doping is where the Fermi level would lie over 0.5 eV beyond the gap, which wasn't calculated.", "The highest power factor is sought among the dopings of 10¹⁷ to 10²¹ per cm³ that give the coefficient the carriers' own sign, and leave the Fermi level within 0.5 eV of the gap. At 300 and 600 K its coefficient is under 100 μV/K in size, so the carriers' own conduction of heat would leave a poor thermoelectric."]}, "run_times": {"this_property": ["r²SCAN single point, 2 runs (7 atoms): 6 s (60 k-points) and 12 s (200 k-points) on 4 vCPUs (AMD EPYC).", "r²SCAN single point with band energies, 3 runs (7 atoms, 60 k-points): from 6 s (bands at 15 k-points) to 15 s (bands at 103 k-points) on 4 vCPUs (AMD EPYC), summing to 29 s.", "r²SCAN+SOC single point with band energies, 3 runs (7 atoms, 60 k-points): from 17 s (bands at 58 k-points) to 29 s (bands at 169 k-points) on 16 vCPUs (AMD EPYC), summing to 69 s.", "BoltzTraP2, band interpolation and Boltzmann transport (7 atoms, 6 bands, 346 irreducible k-points): 4 s on 4 vCPUs (AMD EPYC).", "BoltzTraP2, band interpolation and search for valleys (7 atoms, 6 bands, 346 irreducible k-points): 4 s on 4 vCPUs (AMD EPYC).", "Together these used 22 vCPU-minutes."]}}